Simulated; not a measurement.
{"property": "energy of a planar fault", "host": "ZnTe", "host_structure": "zinc-blende", "fault": "antiphase boundary on (1 1 0)", "condition": "2×10²⁰ free holes per cm³", "series": ["The antiphase boundary on (1 1 0) in zinc-blende ZnTe, by free carriers"], "definition": "The energy is the excess over the perfect crystal, for each unit of the fault's area. The two elements change places across the boundary, so that as built like atoms bond, as many of each. As it relaxed, its two sides moved 0.4 Å sideways from the ideal structure's. The carriers have a uniform background of opposite charge in place of dopants, in the neutral crystal's lattice. The smearing weakens their binding, and a deep level can draw only on the carriers of this short cell.", "method": "r²SCAN, with plane waves and PAW, in a periodic cell of 56 atoms with no vacuum, and two boundaries in its 61 Å. Its structure was searched for in the unstrained neutral crystal. The learned potential PET-MAD relaxed 4 shaken starts, and 4 in cells doubled in the plane. r²SCAN relaxed the ideal structure, the potential's lowest and a shake of the best, with the atoms and the cell's third vector free. No atom was added or removed. The best was then shaken and relaxed again with the free carriers, so a quite different form that this favours would be missed. The plane waves faded out smoothly about a cutoff of 360 eV, with Gaussian smearing of 0.1 eV, and energies are taken to zero width. It was relaxed on 12×9×1 k-points, and its energy is on 23×17×2. The DFT code's search for lower electronic states ran on each final structure, and included magnetic ones. HSE06, PBEsol and LDA repeated it as single points on r²SCAN's structures, at 300, 300 and 300 eV. The structures were scaled by 0.992 for PBEsol and 0.981 for LDA, which brings the pure host to that functional's own volume. HSE06 took the coarser mesh, and its energies add r²SCAN's change from that to the finer one. There is no spin–orbit coupling, and no vibration or temperature. Neighbours are listed out to 3.23 Å, or to 1.22 times the nearest one's distance if that is more.", "known_errors": "Boundaries of this sort haven't been checked against measurements. Cells half as long again moved 14 faults' energies by 1.2 mJ/m² (0.5%) on average, and at most by 9 (2.5%). A search with about three times the starts changed none of 19 boundaries drawn at random. The effect of strain or of carriers hasn't been checked against measurements.", "fault_energy_mJ_per_m2": {"r2SCAN": 1138, "HSE06": 1186, "PBEsol": 1039, "LDA": 1076}, "agreement": "The methods agree on the sign. They span 147, or 13% of their mean size.", "at_the_fault_r2SCAN": {"energy_for_each_cell_of_the_plane_meV": 1878.3, "area_of_that_cell_ang2": 26.43, "on_the_coarser_mesh_mJ_per_m2": 1139, "expansion_along_the_normal_ang": 0.108, "nearest_inequivalent_atoms": [{"element": "Zn", "height_ang": -5.49, "neighbours_ang": "1 Te at 2.633, 1 Te at 2.642, 2 Te at 2.648", "bader_charge_e": 0.6}, {"element": "Te", "height_ang": -5.44, "neighbours_ang": "3 Zn at 2.649, 1 Zn at 2.664", "bader_charge_e": -0.6}, {"element": "Zn", "height_ang": -3.31, "neighbours_ang": "2 Te at 2.631, 1 Te at 2.651, 1 Te at 2.714", "bader_charge_e": 0.6}, {"element": "Te", "height_ang": -3.31, "neighbours_ang": "2 Zn at 2.631, 1 Zn at 2.642, 1 Zn at 2.684", "bader_charge_e": -0.6}, {"element": "Te", "height_ang": -1.22, "neighbours_ang": "1 Zn at 2.714, 2 Zn at 2.739, 1 Te at 2.804", "bader_charge_e": -0.3}, {"element": "Zn", "height_ang": -0.93, "neighbours_ang": "1 Zn at 2.347, 1 Te at 2.684, 2 Te at 2.739", "bader_charge_e": 0.34}]}, "perfect_crystal_r2SCAN": {"space_group": "F-43m (216)", "unstrained_cell_to_which_the_indices_refer": {"a_ang": 6.114, "b_ang": 6.114, "c_ang": 6.114, "alpha": 90.0, "beta": 90.0, "gamma": 90.0}, "bulk_modulus_at_fixed_shape_and_sites_GPa": 50, "unstrained_gap_eV": 1.8, "atoms": [{"element": "Zn", "neighbours_ang": "4 Te at 2.648", "bader_charge_e": 0.61}, {"element": "Te", "neighbours_ang": "4 Zn at 2.648", "bader_charge_e": -0.6}]}, "structure_r2SCAN": {"space_group": "Pnnm (58)", "cell_ang": [[4.323, 0.0, 0.0], [0.0, 6.114, 0.0], [0.0, 0.0, 60.745]], "atoms_ang": ["Zn 2.160 3.280 0.971", "Te -0.002 4.806 0.982", "Zn -0.002 0.222 3.142", "Te 2.160 1.748 3.134", "Zn 2.160 3.280 5.284", "Te -0.002 4.806 5.310", "Zn -0.002 0.224 7.467", "Te 2.160 1.748 7.450", "Zn 2.160 3.280 9.591", "Te -0.002 4.807 9.648", "Zn -0.002 0.284 11.769", "Te 2.160 1.783 11.768", "Zn 2.160 3.012 14.154", "Te -0.002 4.668 13.859", "Te -0.002 -0.078 16.307", "Zn 2.160 1.578 16.012", "Te 2.160 2.806 18.398", "Zn -0.002 4.306 18.397", "Te -0.002 -0.218 20.518", "Zn 2.160 1.310 20.575", "Te 2.160 2.841 22.717", "Zn -0.002 4.366 22.699", "Te -0.002 -0.217 24.856", "Zn 2.160 1.309 24.882", "Te 2.160 2.841 27.032", "Zn -0.002 4.368 27.024", "Te -0.002 -0.217 29.184", "Zn 2.160 1.310 29.195", "Te 2.160 2.841 31.355", "Zn -0.002 4.367 31.344", "Te -0.002 -0.216 33.506", "Zn 2.160 1.310 33.514", "Te 2.160 2.840 35.682", "Zn -0.002 4.367 35.657", "Te -0.002 -0.216 37.822", "Zn 2.160 1.309 37.839", "Te 2.160 2.839 40.020", "Zn -0.002 4.367 39.964", "Te -0.002 -0.251 42.141", "Zn 2.160 1.249 42.141", "Te 2.160 2.979 44.232", "Zn -0.002 4.635 44.527", "Zn -0.002 -0.045 46.384", "Te 2.160 1.611 46.679", "Zn 2.160 3.341 48.770", "Te -0.002 4.840 48.770", "Zn -0.002 0.223 50.947", "Te 2.160 1.750 50.891", "Zn 2.160 3.281 53.072", "Te -0.002 4.805 53.089", "Zn -0.002 0.223 55.254", "Te 2.160 1.749 55.229", "Zn 2.160 3.279 57.397", "Te -0.002 4.805 57.405", "Zn -0.002 0.223 59.568", "Te 2.160 1.749 59.557"]}, "notes_on_the_results": {"doubts": ["In HSE06 the DFT code warned of excitonic_instability. That is a numerical caution on a cell with little or no gap, and not a finding.", "This boundary is only metastable. In the neutral, unstrained crystal its r²SCAN energy exceeds that of two free faces on its plane."]}, "run_times": ["r²SCAN relaxation of the perfect crystal, in the DFT code (2 atoms): 9 s on 8 vCPUs (AMD EPYC).", "a search of a boundary's structures on the learned potential PET-MAD (56 atoms): 42 s on 16 vCPUs (AMD EPYC).", "r²SCAN relaxation of a fault, with single points of it and of the perfect crystal, in the DFT code (56 atoms): 2,103 s on 16 vCPUs (Intel Xeon).", "r²SCAN relaxation of a fault under its strain or carriers, with single points of it and of the perfect crystal, in the DFT code, in which at least one calculation stopped for want of memory (56 atoms): 1,853 s on 16 vCPUs (AMD EPYC).", "HSE06 single points on r²SCAN's structures, in the DFT code (56 atoms): 3,453 s on 32 vCPUs (Intel Xeon).", "PBEsol search for the perfect crystal's volume, in the DFT code (2 atoms): 5 s on 8 vCPUs (AMD EPYC).", "PBEsol single points on r²SCAN's structures, in the DFT code (56 atoms): 786 s on 32 vCPUs (Intel Xeon).", "LDA search for the perfect crystal's volume, in the DFT code (2 atoms): 3 s on 8 vCPUs (AMD EPYC).", "LDA single points on r²SCAN's structures, in the DFT code (56 atoms): 2,059 s on 32 vCPUs (Intel Xeon)."]}